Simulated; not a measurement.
{"formula": "CsSrAsBr6", "space_group": "P312", "property": "effective masses", "method": {"name": "r²SCAN+rVV10 without spin–orbit coupling or phonons, as the bare bands' conductivity masses, averaged over each edge's carriers at 300 K", "program": "The DFT code and BoltzTraP2 26.3.1", "known_error": "We have no test on bands as narrow as its holes', whose masses depend strongly on the functional, and whose real carriers often hop as small polarons, while in our tests the electrons' masses of 12 semiconductors were 8% off HSE06's."}, "notes": ["A carrier's mass is the harmonic mean over directions.", "The distance to the next band is the least at one k-point, among the states within 0.1 eV of the edge.", "Coordinates of k are in the reciprocal axes of the conventional cell.", "The remaining notes are on the crystal's structure and ground state.", "The gap of a halide in r²SCAN+rVV10 is typically 25 to 35% too narrow, by our tests."], "structure": {"cell": {"a": 7.427, "c": 7.683}, "sites": [["Cs", "1a", 0, 0, 0], ["Sr", "1d", "1/3", "2/3", 0.5], ["As", "1f", "2/3", "1/3", 0.5], ["Br", "6l", 0.3864, 0.0373, 0.706]], "relaxed_in": "r²SCAN+rVV10", "starting_structure": "a guess, made by putting other elements into a known structure and scaling its cell"}, "values": {"electron_mass_mₑ": 1.8, "electron_masses_by_direction_mₑ": {"in the ab plane": 2.3, "along c": 1.3}, "electron_density_of_states_mass_mₑ": 2.6, "effective_density_of_conduction_states_at_300_K_per_cm3": 1e+20, "conduction_bottom_at": "near k = (0.33, 0.33, 0.31)", "distance_to_the_next_conduction_band_eV": 0.17, "hole_mass_mₑ": 15, "hole_masses_by_direction_mₑ": {"in the ab plane": 24, "along c": 8.9}, "hole_density_of_states_mass_mₑ": 16, "effective_density_of_valence_states_at_300_K_per_cm3": 1.6e+21, "valence_top_at": "A", "distance_to_the_next_valence_band_eV": 0.38}, "ground_state": {"method": "r²SCAN+rVV10", "program": "dft", "energy_above_hull_meV_per_atom": 103, "magnetic_order": "none"}, "run_times": {"this_property": ["r²SCAN+rVV10 single point with band energies, 2 runs (9 atoms, 3×3×3 k-mesh): 6 s (bands at 2 k-points) and 14 s (bands at 24 k-points) on 4 vCPUs (Intel Xeon).", "r²SCAN+rVV10 single point with band energies, 4 runs (9 atoms, 3×3×3 k-mesh): from 12 s (bands at 154 k-points) to 34 s (bands at 320 k-points) on 16 vCPUs (Intel Xeon), summing to 89 s.", "BoltzTraP2, band interpolation and Boltzmann transport (9 atoms, 6 bands, 246 irreducible k-points): 10 s on 4 vCPUs (Intel Xeon).", "Together these used 26 vCPU-minutes."]}}